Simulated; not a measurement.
{"formula": "BaBi15Ti12O48", "space_group": "P1", "property": "band gap", "method": {"name": "HSE06, without phonons or spin–orbit coupling, but for the values that name the coupling", "program": "dft", "known_error": "We have no test on such magnets, and in our tests on 44 magnetic insulators of 3d metals HSE06 missed the measured gap by 0.7 eV on average."}, "notes": ["That is with the moments along c, and is only an estimate, since a magnet's band edges may be other states in the two methods.", "The remaining notes are on the crystal's structure and ground state.", "r²SCAN can choose the wrong magnetic order, or give one to a crystal that really has none."], "caution": "The crystal's structure or ground state is in some doubt; see the notes after the results.", "values": {"band_gap_eV": 0.82, "gap_type": null, "least_direct_gap_eV": null, "band_gap_with_spin_orbit_eV": 0.83, "sizes_of_the_largest_moments_within_atomic_spheres_μB": {"O": 0.21, "Bi": 0.1}}, "structure": {"cell": {"a": 5.438, "b": 10.777, "c": 17.06, "alpha": 90.11, "beta": 80.94, "gamma": 89.98}, "sites": [["Ba", "1a", -0.0078, -0.0015, 0.0014], ["Bi", "1a", 0.088, 0.0048, 0.7449], ["Bi", "1a", 0.1002, 0.5088, 0.7423], ["Bi", "1a", 0.2031, 0.0143, 0.4614], ["Bi", "1a", 0.2086, 0.5132, 0.4608], ["Bi", "1a", 0.2955, 0.2599, 0.3078], ["Bi", "1a", 0.2938, 0.7606, 0.3098], ["Bi", "1a", 0.4439, 0.7427, 0.0196], ["Bi", "1a", 0.4472, 0.2393, 0.0188], ["Bi", "1a", 0.5956, 0.2483, 0.7453], ["Bi", "1a", 0.5959, 0.7547, 0.746], ["Bi", "1a", 0.7037, 0.741, 0.4619], ["Bi", "1a", 0.7081, 0.2426, 0.46], ["Bi", "1a", 0.7934, 0.9942, 0.3097], ["Bi", "1a", 0.7967, 0.4943, 0.3083], ["Bi", "1a", 0.9464, 0.508, 0.0154], ["Ti", "1a", 0.0738, 0.2593, 0.8742], ["Ti", "1a", 0.0746, 0.7549, 0.8669], ["Ti", "1a", 0.2035, 0.2546, 0.6198], ["Ti", "1a", 0.2003, 0.7584, 0.6218], ["Ti", "1a", 0.4268, 0.4976, 0.1384], ["Ti", "1a", 0.4311, 0.9994, 0.1422], ["Ti", "1a", 0.5652, 0.0018, 0.8711], ["Ti", "1a", 0.5806, 0.4959, 0.8696], ["Ti", "1a", 0.6951, 0.0013, 0.6217], ["Ti", "1a", 0.707, 0.4966, 0.6214], ["Ti", "1a", 0.9207, 0.759, 0.1421], ["Ti", "1a", 0.9216, 0.2512, 0.1384], ["O", "1a", 0.0145, 0.9025, 0.6226], ["O", "1a", 0.0272, 0.4061, 0.6225], ["O", "1a", 0.0262, 0.1314, 0.3806], ["O", "1a", 0.0244, 0.8821, 0.3823], ["O", "1a", 0.0281, 0.6309, 0.3815], ["O", "1a", 0.0256, 0.3815, 0.3806], ["O", "1a", 0.0628, 0.7233, 0.9785], ["O", "1a", 0.0653, 0.2379, 0.9837], ["O", "1a", 0.1779, 0.3003, 0.753], ["O", "1a", 0.1831, 0.7912, 0.7488], ["O", "1a", 0.197, 0.8753, 0.1094], ["O", "1a", 0.202, 0.3805, 0.1043], ["O", "1a", 0.2076, 0.1356, 0.1159], ["O", "1a", 0.2149, 0.6334, 0.1126], ["O", "1a", 0.2639, 0.2228, 0.5155], ["O", "1a", 0.2688, 0.7176, 0.5178], ["O", "1a", 0.3257, 0.1125, 0.8451], ["O", "1a", 0.3367, 0.6051, 0.8389], ["O", "1a", 0.386, 0.8533, 0.8762], ["O", "1a", 0.3749, 0.9889, 0.2447], ["O", "1a", 0.3818, 0.4851, 0.2407], ["O", "1a", 0.4028, 0.3529, 0.8788], ["O", "1a", 0.423, 0.1132, 0.6538], ["O", "1a", 0.4263, 0.6063, 0.6585], ["O", "1a", 0.5237, 0.3503, 0.6243], ["O", "1a", 0.5184, 0.8507, 0.6219], ["O", "1a", 0.5072, 0.033, 0.9799], ["O", "1a", 0.5269, 0.1242, 0.3809], ["O", "1a", 0.5275, 0.6233, 0.3812], ["O", "1a", 0.5238, 0.8732, 0.3825], ["O", "1a", 0.5258, 0.3735, 0.3802], ["O", "1a", 0.5561, 0.5407, 0.9798], ["O", "1a", 0.6751, 0.9716, 0.7486], ["O", "1a", 0.6972, 0.4599, 0.7513], ["O", "1a", 0.6864, 0.8733, 0.1135], ["O", "1a", 0.69, 0.1286, 0.1194], ["O", "1a", 0.7046, 0.3804, 0.1014], ["O", "1a", 0.7154, 0.6221, 0.1119], ["O", "1a", 0.7641, 0.535, 0.5177], ["O", "1a", 0.7666, 0.0371, 0.5171], ["O", "1a", 0.8331, 0.1447, 0.8526], ["O", "1a", 0.8433, 0.6398, 0.8404], ["O", "1a", 0.8776, 0.8934, 0.8735], ["O", "1a", 0.8786, 0.7647, 0.2447], ["O", "1a", 0.8945, 0.4056, 0.8841], ["O", "1a", 0.8799, 0.2704, 0.2407], ["O", "1a", 0.9293, 0.1464, 0.6541], ["O", "1a", 0.9316, 0.6417, 0.6566]], "relaxed_in": "r²SCAN", "starting_structure": "a guess, made by putting other elements into another crystal's structure, and relaxing or resizing it with learned potentials"}, "ground_state": {"method": "r²SCAN", "program": "dft", "energy_above_hull_meV_per_atom": 11, "band_gap_eV": 0.22, "band_gap_with_spin_orbit_eV": 0.23, "magnetic_order": "antiferromagnetic", "kind_of_order_is_decided_in_this_method": false}, "notes_on_the_results": {"notes": ["Whether the gap is direct is left open, since the calculated cell, of 152 atoms, is nearly 4 copies of a smaller one, whose bands it folds together.", "The gap with spin–orbit coupling is HSE06's, plus the 0.01 eV that the coupling adds to the gap in r²SCAN on this structure.", "The coupling changes the ground state's gap by at most a third, and on average narrows its direct gaps by under a third of the least one, so the bands are taken not to be inverted by it.", "The remaining notes are on the crystal's structure and ground state.", "The magnetic order is undecided, since the lowest states are too close to rank with confidence.", "The gap depends on the order: in r²SCAN and on the same k-points, another state, with a net moment of 1.0 μB per formula unit, has a gap that is 0.08 eV narrower.", "The ground state's band edges weren't searched for again with spin–orbit coupling, so its gap with that may be too wide."]}, "run_times": {"this_property": ["HSE06 single point with band energies (152 atoms, 3 k-points, bands at 3 k-points, spin-polarised): 8.2 min on 32 vCPUs (AMD EPYC).", "PBEsol+U single point (152 atoms, 3 k-points, spin-polarised): 65 s on 16 vCPUs (Intel Xeon).", "HSE06 single point (152 atoms, 3 k-points, spin-polarised): 4.3 min on 32 vCPUs (AMD EPYC).", "Together these used 7.0 vCPU-hours."]}}